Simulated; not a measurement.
{"material": "amorphous Si₅₇Al₄₃ oxide", "family": "silicate, aluminate and oxynitride glasses", "design": {"Al": 43, "Mg": 0, "Sr": 0, "La": 0, "Y": 0, "Sc": 0, "Ta": 0, "Ti": 0, "nitrogen": 0}, "nominal_atomic_percent": {"Si": 20.47, "Al": 15.44, "O": 64.09}, "method": "One small cell of this glass, which a learned potential quenched from the melt. r²SCAN in the DFT code relaxed the atoms without spin, in a cell whose volume the potential had set, and HSE06 was run on the result. A gap lies between a cell's highest filled and lowest empty levels at Γ, so tail and defect states count. The formation energy is from the elements' crystals and O₂ and N₂ molecules, with no correction. The quench is many orders of magnitude faster than any real melt's, and the glass has no hydrogen or pores, so a deposited film may be denser or lighter. This composition may crystallise or unmix when it is really melted.", "check_against_measurements": "None of these values has been checked against measurements.", "atoms_in_the_cell": {"Al": 12, "O": 50, "Si": 16}, "shows_crystalline_order": false, "formation_energy_ev_per_atom": -2.977, "r2scan_gap_ev": 4.55, "hse06_gap_ev": 5.665, "relaxation": {"converged": true, "steps": 6, "energy_change_ev": -0.074, "largest_force_left_ev_per_angstrom": 0.04}, "structure_from_the_learned_potential": {"cubic_cell_side_angstrom": 10.276, "positions_angstrom": {"Al": [[6.484, 2.168, 5.461], [6.409, 4.265, 9.808], [9.544, 7.415, 2.076], [4.724, 6.904, 0.257], [7.496, 9.852, 7.029], [8.296, 9.515, 10.038], [4.166, 3.947, 5.295], [6.055, 7.493, 5.278], [5.509, 9.038, 2.516], [4.271, 6.807, 7.287], [5.564, 9.003, 9.353], [3.485, 9.302, 5.23]], "O": [[4.715, 5.179, 4.226], [1.018, 9.396, 7.639], [1.711, 5.679, 0.784], [2.608, 7.249, 7.53], [7.113, 4.207, 8.224], [7.403, 8.702, 5.58], [4.719, 4.545, 9.424], [2.394, 3.586, 8.808], [8.085, 2.029, 4.957], [5.498, 7.483, 3.53], [6.208, 0.832, 6.678], [6.941, 9.654, 3.222], [7.209, 9.11, 8.626], [5.495, 1.331, 2.133], [3.179, 7.703, 0.526], [2.96, 6.764, 2.978], [9.283, 10.16, 4.09], [8.61, 7.906, 0.58], [8.648, 7.641, 3.502], [4.702, 0.075, 8.73], [0.244, 4.394, 7.604], [3.646, 0.417, 6.24], [7.03, 5.829, 0.078], [4.92, 2.219, 4.536], [9.013, 0.31, 7.119], [4.204, 9.959, 3.582], [0.872, 7.893, 1.962], [6.095, 6.289, 6.569], [4.596, 8.114, 5.966], [1.927, 8.589, 5.331], [4.424, 2.501, 7.604], [7.257, 0.347, 0.545], [6.155, 3.82, 5.877], [3.894, 4.9, 6.93], [5.565, 8.518, 0.82], [4.926, 5.779, 1.579], [8.458, 5.381, 6.35], [9.21, 6.292, 8.815], [8.302, 1.83, 2.432], [0.342, 2.04, 3.955], [9.468, 5.684, 1.233], [0.205, 3.644, 10.158], [0.994, 3.901, 2.466], [5.015, 7.379, 8.834], [9.801, 10.153, 9.61], [0.189, 6.999, 6.656], [2.499, 3.549, 4.777], [0.615, 1.798, 8.2], [6.816, 2.988, 0.585], [2.857, 1.912, 2.849]], "Si": [[6.964, 4.897, 6.798], [3.851, 3.894, 8.251], [8.507, 6.353, 10.236], [4.636, 0.906, 7.377], [10.273, 0.276, 8.125], [7.004, 1.653, 1.427], [8.141, 9.046, 4.074], [9.093, 1.498, 3.836], [0.561, 4.623, 1.11], [0.828, 3.314, 8.661], [1.688, 2.875, 3.568], [1.448, 8.062, 6.792], [4.487, 6.195, 3.048], [9.702, 5.764, 7.33], [4.323, 1.348, 3.265], [2.171, 7.064, 1.56]]}}, "structure_relaxed_by_dft": {"cubic_cell_side_angstrom": 10.276, "positions_angstrom": {"Al": [[6.487, 2.181, 5.455], [6.393, 4.258, 9.828], [9.557, 7.399, 2.084], [4.682, 6.914, 0.258], [7.495, 9.863, 7.018], [8.297, 9.5, 10.019], [4.15, 3.96, 5.288], [6.037, 7.509, 5.283], [5.521, 9.049, 2.517], [4.255, 6.814, 7.288], [5.544, 9.017, 9.357], [3.461, 9.308, 5.228]], "O": [[4.679, 5.201, 4.224], [1.077, 9.429, 7.632], [1.739, 5.682, 0.837], [2.596, 7.23, 7.542], [7.086, 4.22, 8.232], [7.401, 8.71, 5.559], [4.697, 4.536, 9.443], [2.392, 3.573, 8.805], [8.08, 1.99, 4.949], [5.501, 7.495, 3.536], [6.198, 0.837, 6.664], [6.977, 9.639, 3.188], [7.189, 9.116, 8.615], [5.508, 1.316, 2.146], [3.151, 7.731, 0.494], [2.971, 6.834, 2.974], [9.321, 10.131, 4.074], [8.602, 7.888, 0.594], [8.662, 7.606, 3.519], [4.673, 0.06, 8.702], [0.267, 4.412, 7.585], [3.61, 0.436, 6.226], [7.043, 5.807, 0.094], [4.926, 2.24, 4.526], [9.035, 0.262, 7.091], [4.227, 9.958, 3.598], [0.862, 7.929, 1.953], [6.095, 6.297, 6.569], [4.591, 8.143, 5.991], [1.926, 8.564, 5.33], [4.432, 2.499, 7.602], [7.257, 0.331, 0.531], [6.188, 3.841, 5.86], [3.903, 4.893, 6.937], [5.543, 8.523, 0.819], [4.902, 5.798, 1.577], [8.465, 5.391, 6.37], [9.226, 6.268, 8.84], [8.327, 1.8, 2.425], [0.343, 2.029, 3.99], [9.487, 5.684, 1.255], [0.201, 3.669, 10.14], [1.009, 3.852, 2.448], [5.012, 7.372, 8.842], [9.8, 10.13, 9.588], [0.158, 7.05, 6.684], [2.485, 3.559, 4.778], [0.579, 1.805, 8.19], [6.822, 2.971, 0.591], [2.857, 1.883, 2.875]], "Si": [[6.975, 4.909, 6.809], [3.848, 3.885, 8.251], [8.512, 6.337, 10.254], [4.615, 0.902, 7.36], [0.01, 0.266, 8.113], [7.022, 1.636, 1.431], [8.163, 9.031, 4.061], [9.104, 1.469, 3.835], [0.589, 4.617, 1.106], [0.817, 3.32, 8.647], [1.685, 2.856, 3.579], [1.454, 8.072, 6.8], [4.472, 6.218, 3.047], [9.715, 5.777, 7.343], [4.333, 1.347, 3.271], [2.169, 7.105, 1.557]]}}, "run_times": ["a learned potential's quench at 7 K/ps in LAMMPS, 4 melts to a run, 4 runs (401 atoms): 3,270 to 5,185 s each on 4 vCPUs (AMD EPYC, Intel Xeon).", "a learned potential's quench of 6 small cells in LAMMPS (78 atoms): 271 s on 4 vCPUs (AMD EPYC).", "r²SCAN relaxation, 6 runs (78 atoms): 25 to 45 s each on 16 vCPUs (AMD EPYC, Intel Xeon).", "r²SCAN single point, 6 runs (78 atoms): 5 to 14 s each on 16 vCPUs (AMD EPYC, Intel Xeon).", "HSE06 single point, 6 runs (78 atoms): 13 to 21 s each on 16 vCPUs (AMD EPYC, Intel Xeon)."]}